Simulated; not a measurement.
{"series": "N₂ molecules in amorphous In–Ga–Zn oxides in which Zn is 5/6 of the cations", "what_changes": "how much of the rest is Ga, in place of In, and the rate of cooling where the members' names differ in it", "about": "These values are gathered from the members' own records, and the series may have further members that aren't given here. A pair of members is compared in the methods that have both. The methods disagree on it if two put it in opposite orders, each by more than any stated margin, and it's otherwise too close to tell if one is within that margin. Signs are counted likewise. A percentage is null where the mean size is within the margin. Agreement between methods doesn't show that they're right.", "quantities": [{"quantity": "the mean over sites of the barrier of the lowest hop found at charge 0 (N₂ moves to another place), in eV", "methods_and_checks": ["Plane-wave PAW DFT in our DFT code, in periodic amorphous cells of about 72 metal atoms that a learned potential quenched and r²SCAN relaxed. r²SCAN found the structures, and the hybrids are single points there. DD-PBE0 has 1/ε∞ of exact exchange, and HISS is a double range-separated hybrid. Each site is an O that was chosen beside its cell's widest void. \"HSE06, relaxed\" is no single point, but has each structure converged again in HSE06. At each charge DFT relaxed starting structures about the site. Where a first round of those gave a form of the wanted sort, with an even number of electrons, a learned potential proposed more. The lowest form of that sort was taken, which needn't be the lowest in the cell. Where hops were searched, it then settled, step by step, into any lower minimum that it reaches with its charge kept, either over less than 0.2 eV or, if that minimum is no hop away, by a way no higher than its lowest hop. The film wasn't annealed about it. Only whole, neutral N₂ was searched. The first starts lay within about 3.5 Å of the chosen O, and were followed wherever they relaxed to. No dispersion correction was added, which would lower a molecule's energy in the film. Its turning and rattling are treated as harmonic vibrations, which is crude in a wide void. A hop moves the defect by over 1.5 Å, or changes which anions are bonded to each other. It keeps its charge all the way, and in r²SCAN has a barrier back of at least 0.15 eV. Ways on which the charge leaves for a band weren't aimed at, and don't count. A hop may only cross the void that it's in, and leaving that can take several times as much, so the lowest doesn't show how mobile it is. It starts beside its cell's widest void, so the barriers to leaving that are probably higher than those between narrower places. A hop's barrier is r²SCAN's highest saddle over the start, with no zero-point energy or correction for images. Where it has several, those within 0.1 eV of that one were tested too, and some lower ones, as where its prefactor is large. Its rate adds the waiting time over any of them that lengthens the wait by a quarter or more in some method. An untested one may still be the slowest. A rate is along that one way, and counts no time in any minimum but the start. A hop's end may fall further. A single hop may be undone, so these aren't the activation energies of diffusion. A hop is a site's lowest of its sort in r²SCAN, even where the defect would sooner ionise. A site has no value where none of that sort was converged, and may have none where its search suggests a lower one, so those that have one needn't be typical. Nor has it one in a method in which the hop is shallow, with a filled level at its start or a counted saddle over the conduction edge or within 0.3 eV of it. Of a site's hops that end with the same sort of bonds among anions, only the lowest counts, and none does where a lower way was left unjoined. Two sites that lead to one form and hop count once. The methods share their sites, so they can agree on a difference that is only the sites' scatter. At 14 sites of seven such defects in two compositions, r²SCAN's search was repeated with about twice the starts and paths. Two, of F and Cl in an O's place, found lower starts and hadn't ended. Of the others' 14 lowest barriers, eight stayed within 0.05 eV, and six fell, by 3 to 23%, so a lower hop is often missed. Converged again in cells four times as large, in r²SCAN at the lower cutoff, 13 barriers moved by 0.06 eV (root mean square; 4% of their mean), and one of them by about 20%. Another, which moves 26 atoms, didn't converge there. At the same structures, 94 r²SCAN barriers, none of them O₂'s, differed in VASP by 0.05 eV (root mean square; 4% of their mean), and the oxide ion's by 9%. Against the RPA at the same structures, 131 barriers of F, Cl, N₂ and the oxide ion differed by 8% in r²SCAN, 4% in HSE06, 5% in DD-PBE0 and 14% in HISS (root mean squares, over their mean of 1.3 eV). These defects' prefactors weren't tested, and nor was the harmonic approximation. We know of no measured barrier or rate that is surely this defect's, so these values are unchecked."], "members": [{"member": "In:Ga:Zn = 1:0:5, cooled at 30 K/ps", "note": "Over 6 of 6 sites, with a standard error of about 0.20.", "r²SCAN": 1.51, "HSE06": 1.55, "DD-PBE0": 1.55, "HISS": 1.59, "HSE06, relaxed": 1.55}, {"member": "In:Ga:Zn = 0:1:5, cooled at 30 K/ps", "note": "Over 7 of 7 sites, with a standard error of about 0.20.", "r²SCAN": 1.48, "HSE06": 1.52, "DD-PBE0": 1.54, "HISS": 1.62, "HSE06, relaxed": 1.52}], "agreement": {"margin": 0.29, "all methods": {"on_each_member's_sign": {"agree": 2, "disagree": 0}, "on_each_pair's_order": {"agree": 0, "disagree": 0, "too_close_to_tell": 1}}, "HSE06 against r²SCAN": {"on_each_member's_sign": {"agree": 2, "disagree": 0}, "on_each_pair's_order": {"agree": 0, "disagree": 0, "too_close_to_tell": 1}, "mean_difference": 0.04, "mean_absolute_difference_as_percent_of_the_mean_size": 2.7, "mean_absolute_difference_in_changes_between_members_as_percent_of_their_mean_size": null}, "DD-PBE0 against r²SCAN": {"on_each_member's_sign": {"agree": 2, "disagree": 0}, "on_each_pair's_order": {"agree": 0, "disagree": 0, "too_close_to_tell": 1}, "mean_difference": 0.05, "mean_absolute_difference_as_percent_of_the_mean_size": 3.3, "mean_absolute_difference_in_changes_between_members_as_percent_of_their_mean_size": null}, "HISS against r²SCAN": {"on_each_member's_sign": {"agree": 2, "disagree": 0}, "on_each_pair's_order": {"agree": 0, "disagree": 0, "too_close_to_tell": 1}, "mean_difference": 0.11, "mean_absolute_difference_as_percent_of_the_mean_size": 7.4, "mean_absolute_difference_in_changes_between_members_as_percent_of_their_mean_size": null}, "HSE06, relaxed against r²SCAN": {"on_each_member's_sign": {"agree": 2, "disagree": 0}, "on_each_pair's_order": {"agree": 0, "disagree": 0, "too_close_to_tell": 1}, "mean_difference": 0.04, "mean_absolute_difference_as_percent_of_the_mean_size": 2.7, "mean_absolute_difference_in_changes_between_members_as_percent_of_their_mean_size": null}}}, {"quantity": "the mean over sites of log10 of the rate per second of the lowest hop found at charge 0 (N₂ moves to another place), at 400 °C", "methods_and_checks": ["Plane-wave PAW DFT in our DFT code, in periodic amorphous cells of about 72 metal atoms that a learned potential quenched and r²SCAN relaxed. r²SCAN found the structures, and the hybrids are single points there. DD-PBE0 has 1/ε∞ of exact exchange, and HISS is a double range-separated hybrid. Each site is an O that was chosen beside its cell's widest void. \"HSE06, relaxed\" is no single point, but has each structure converged again in HSE06. At each charge DFT relaxed starting structures about the site. Where a first round of those gave a form of the wanted sort, with an even number of electrons, a learned potential proposed more. The lowest form of that sort was taken, which needn't be the lowest in the cell. Where hops were searched, it then settled, step by step, into any lower minimum that it reaches with its charge kept, either over less than 0.2 eV or, if that minimum is no hop away, by a way no higher than its lowest hop. The film wasn't annealed about it. Only whole, neutral N₂ was searched. The first starts lay within about 3.5 Å of the chosen O, and were followed wherever they relaxed to. No dispersion correction was added, which would lower a molecule's energy in the film. Its turning and rattling are treated as harmonic vibrations, which is crude in a wide void. A hop moves the defect by over 1.5 Å, or changes which anions are bonded to each other. It keeps its charge all the way, and in r²SCAN has a barrier back of at least 0.15 eV. Ways on which the charge leaves for a band weren't aimed at, and don't count. A hop may only cross the void that it's in, and leaving that can take several times as much, so the lowest doesn't show how mobile it is. It starts beside its cell's widest void, so the barriers to leaving that are probably higher than those between narrower places. A hop's barrier is r²SCAN's highest saddle over the start, with no zero-point energy or correction for images. Where it has several, those within 0.1 eV of that one were tested too, and some lower ones, as where its prefactor is large. Its rate adds the waiting time over any of them that lengthens the wait by a quarter or more in some method. An untested one may still be the slowest. A rate is along that one way, and counts no time in any minimum but the start. A hop's end may fall further. A single hop may be undone, so these aren't the activation energies of diffusion. A hop is a site's lowest of its sort in r²SCAN, even where the defect would sooner ionise. A site has no value where none of that sort was converged, and may have none where its search suggests a lower one, so those that have one needn't be typical. Nor has it one in a method in which the hop is shallow, with a filled level at its start or a counted saddle over the conduction edge or within 0.3 eV of it. Of a site's hops that end with the same sort of bonds among anions, only the lowest counts, and none does where a lower way was left unjoined. Rates are from harmonic transition-state theory with quantum modes and no thermal expansion, times Skodje and Truhlar's tunnelling factor for a parabolic barrier. A prefactor is one saddle's rate divided by exp(−barrier/kT), so it includes the zero-point energy, which the barrier leaves out. Every method's rate has r²SCAN's prefactor, in which any other mode within 15 cm⁻¹ of zero counts as 15. Two sites that lead to one form and hop count once. The methods share their sites, so they can agree on a difference that is only the sites' scatter. At 14 sites of seven such defects in two compositions, r²SCAN's search was repeated with about twice the starts and paths. Two, of F and Cl in an O's place, found lower starts and hadn't ended. Of the others' 14 lowest barriers, eight stayed within 0.05 eV, and six fell, by 3 to 23%, so a lower hop is often missed. Converged again in cells four times as large, in r²SCAN at the lower cutoff, 13 barriers moved by 0.06 eV (root mean square; 4% of their mean), and one of them by about 20%. Another, which moves 26 atoms, didn't converge there. At the same structures, 94 r²SCAN barriers, none of them O₂'s, differed in VASP by 0.05 eV (root mean square; 4% of their mean), and the oxide ion's by 9%. Against the RPA at the same structures, 131 barriers of F, Cl, N₂ and the oxide ion differed by 8% in r²SCAN, 4% in HSE06, 5% in DD-PBE0 and 14% in HISS (root mean squares, over their mean of 1.3 eV). These defects' prefactors weren't tested, and nor was the harmonic approximation. We know of no measured barrier or rate that is surely this defect's, so these values are unchecked."], "members": [{"member": "In:Ga:Zn = 1:0:5, cooled at 30 K/ps", "note": "Over 6 of 6 sites, with a standard error of about 1.59.", "r²SCAN": 1.8, "HSE06": 1.5, "DD-PBE0": 1.5, "HISS": 1.2, "HSE06, relaxed": 1.5}, {"member": "In:Ga:Zn = 0:1:5, cooled at 30 K/ps", "note": "Over 7 of 7 sites, with a standard error of about 1.57.", "r²SCAN": 1.9, "HSE06": 1.5, "DD-PBE0": 1.4, "HISS": 0.8, "HSE06, relaxed": 1.5}], "agreement": {"margin": 2.25, "all methods": {"on_each_member's_sign": {"agree": 0, "disagree": 0, "too_close_to_tell": 2}, "on_each_pair's_order": {"agree": 0, "disagree": 0, "too_close_to_tell": 1}}, "HSE06 against r²SCAN": {"on_each_member's_sign": {"agree": 0, "disagree": 0, "too_close_to_tell": 2}, "on_each_pair's_order": {"agree": 0, "disagree": 0, "too_close_to_tell": 1}, "mean_difference": -0.35, "mean_absolute_difference_as_percent_of_the_mean_size": null, "mean_absolute_difference_in_changes_between_members_as_percent_of_their_mean_size": null}, "DD-PBE0 against r²SCAN": {"on_each_member's_sign": {"agree": 0, "disagree": 0, "too_close_to_tell": 2}, "on_each_pair's_order": {"agree": 0, "disagree": 0, "too_close_to_tell": 1}, "mean_difference": -0.4, "mean_absolute_difference_as_percent_of_the_mean_size": null, "mean_absolute_difference_in_changes_between_members_as_percent_of_their_mean_size": null}, "HISS against r²SCAN": {"on_each_member's_sign": {"agree": 0, "disagree": 0, "too_close_to_tell": 2}, "on_each_pair's_order": {"agree": 0, "disagree": 0, "too_close_to_tell": 1}, "mean_difference": -0.85, "mean_absolute_difference_as_percent_of_the_mean_size": null, "mean_absolute_difference_in_changes_between_members_as_percent_of_their_mean_size": null}, "HSE06, relaxed against r²SCAN": {"on_each_member's_sign": {"agree": 0, "disagree": 0, "too_close_to_tell": 2}, "on_each_pair's_order": {"agree": 0, "disagree": 0, "too_close_to_tell": 1}, "mean_difference": -0.35, "mean_absolute_difference_as_percent_of_the_mean_size": null, "mean_absolute_difference_in_changes_between_members_as_percent_of_their_mean_size": null}}}, {"quantity": "the mean over sites of the formation energy at charge 0, in eV", "methods_and_checks": ["Plane-wave PAW DFT in our DFT code, in periodic amorphous cells of about 72 metal atoms that a learned potential quenched and r²SCAN relaxed. r²SCAN found the structures, and the hybrids are single points there. DD-PBE0 has 1/ε∞ of exact exchange, and HISS is a double range-separated hybrid. Each site is an O that was chosen beside its cell's widest void. \"HSE06, relaxed\" is no single point, but has each structure converged again in HSE06. At each charge DFT relaxed starting structures about the site. Where a first round of those gave a form of the wanted sort, with an even number of electrons, a learned potential proposed more. The lowest form of that sort was taken, which needn't be the lowest in the cell. Where hops were searched, it then settled, step by step, into any lower minimum that it reaches with its charge kept, either over less than 0.2 eV or, if that minimum is no hop away, by a way no higher than its lowest hop. The film wasn't annealed about it. Only whole, neutral N₂ was searched. The first starts lay within about 3.5 Å of the chosen O, and were followed wherever they relaxed to. No dispersion correction was added, which would lower a molecule's energy in the film. Its turning and rattling are treated as harmonic vibrations, which is crude in a wide void. A formation energy counts from the free molecule at rest. A site that has no such form, as one that traps nothing, has no value. Two sites that lead to one form count once. The methods share their sites, so they can agree on a difference that is only the sites' scatter. At 30 sites of ten such defects in three compositions, r²SCAN's search was repeated with up to twice the starts and other random shakes. Of their 55 forms, 51 kept their energy within 0.05 eV. The other four differed by 0.3 to 0.5 eV (20 to 35% of r²SCAN's mean gap), two each way, so a search can miss a lower form. In cells four times as large, relaxed again in r²SCAN at the lower cutoff and with no new search, 55 formation energies moved by 0.13 eV, and 39 levels by 0.12 (root mean squares; both about 9% of that gap). Those of charged added O, of two holes and of two trapped electrons moved by up to 0.5. At the same structures, 16 r²SCAN levels differed in VASP by 0.04 eV, and 47 formation energies by 0.08 (root mean squares; 3 and 6% of that gap). No energy or level of this defect in an amorphous film was compared with a measurement, so those and their trends with composition are unchecked."], "members": [{"member": "In:Ga:Zn = 1:0:5, cooled at 30 K/ps", "note": "Over 6 of 6 sites, with a standard error of about 0.20. Hops were searched at 6 sites, which lets a form settle lower.", "r²SCAN": 1.45, "HSE06": 1.9, "DD-PBE0": 1.88, "HISS": 1.71, "HSE06, relaxed": 1.89}, {"member": "In:Ga:Zn = 0:1:5, cooled at 30 K/ps", "note": "Over 7 of 7 sites, with a standard error of about 0.14. Hops were searched at 7 sites, which lets a form settle lower.", "r²SCAN": 0.68, "HSE06": 1.09, "DD-PBE0": 1.06, "HISS": 0.97, "HSE06, relaxed": 1.09}], "agreement": {"margin": 0.29, "all methods": {"on_each_member's_sign": {"agree": 2, "disagree": 0}, "on_each_pair's_order": {"agree": 1, "disagree": 0}}, "HSE06 against r²SCAN": {"on_each_member's_sign": {"agree": 2, "disagree": 0}, "on_each_pair's_order": {"agree": 1, "disagree": 0}, "mean_difference": 0.43, "mean_absolute_difference_as_percent_of_the_mean_size": 40.4, "mean_absolute_difference_in_changes_between_members_as_percent_of_their_mean_size": 5.2}, "DD-PBE0 against r²SCAN": {"on_each_member's_sign": {"agree": 2, "disagree": 0}, "on_each_pair's_order": {"agree": 1, "disagree": 0}, "mean_difference": 0.405, "mean_absolute_difference_as_percent_of_the_mean_size": 38.0, "mean_absolute_difference_in_changes_between_members_as_percent_of_their_mean_size": 6.5}, "HISS against r²SCAN": {"on_each_member's_sign": {"agree": 2, "disagree": 0}, "on_each_pair's_order": {"agree": 1, "disagree": 0}, "mean_difference": 0.275, "mean_absolute_difference_as_percent_of_the_mean_size": 25.8, "mean_absolute_difference_in_changes_between_members_as_percent_of_their_mean_size": 3.9}, "HSE06, relaxed against r²SCAN": {"on_each_member's_sign": {"agree": 2, "disagree": 0}, "on_each_pair's_order": {"agree": 1, "disagree": 0}, "mean_difference": 0.425, "mean_absolute_difference_as_percent_of_the_mean_size": 39.9, "mean_absolute_difference_in_changes_between_members_as_percent_of_their_mean_size": 3.9}}}]}